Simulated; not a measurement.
{"series": "Adsorption of the hydrides of C, N, O and F on Co(0001), with a full layer of H in fcc hollows", "what_changes": "the element", "about": "These values are gathered from the members' own records, and the series may have further members that aren't given here. A pair of members is compared in the methods that have both. The methods disagree on it if two put it in opposite orders, each by more than any stated margin, and it's otherwise too close to tell if one is within that margin. Signs are counted likewise. A percentage is null where the mean size is within the margin. Agreement between methods doesn't show that they're right.", "quantities": [{"quantity": "adsorption energy, in eV", "methods_and_checks": ["Plane-wave PAW DFT, with one adsorbate in a periodic slab's cell. A learned potential proposed the poses, r²SCAN+rVV10 relaxed the best, and the other functionals took its lowest structure, which they relaxed again on metals and left as it was elsewhere, so another form may be lower in them. Each value is for the lowest structure found in which the adsorbate stays whole, counted from the clean slab and the free adsorbate, and is negative for binding. A member that reacted in every start, or in effect in its lowest structure, is missing. Reactions weren't searched for and no barrier was calculated, so a member with no remark on a lower product may be only metastable too. Members can also differ in their cell, as each one's coverage shows, and unlike surfaces in their slab's thickness and in how fully they're ended."], "members": [{"member": "CH4", "note": "1.2 per nm²; no bond to the surface; its class is unchecked against measurements", "r²SCAN+rVV10": -0.14, "rev-vdW-DF2": -0.13, "vdW-DF2": -0.13}, {"member": "NH3", "note": "1.2 per nm²; N bonded to the surface's Co at 2.32 Å; its class is unchecked against measurements", "r²SCAN+rVV10": -0.22, "rev-vdW-DF2": -0.15, "vdW-DF2": -0.15, "RPBE": -0.02}, {"member": "H2O", "note": "1.2 per nm²; no bond to the surface; its class is unchecked against measurements", "r²SCAN+rVV10": -0.16, "rev-vdW-DF2": -0.12, "vdW-DF2": -0.13}, {"member": "HF", "note": "1.2 per nm²; no bond to the surface; its class is unchecked against measurements", "r²SCAN+rVV10": -0.15, "rev-vdW-DF2": -0.12, "vdW-DF2": -0.13}], "agreement": {"margin": 0.05, "rev-vdW-DF2 against r²SCAN+rVV10": {"on_each_member's_sign": {"agree": 4, "disagree": 0}, "on_each_pair's_order": {"agree": 0, "disagree": 0, "too_close_to_tell": 6}, "mean_difference": 0.0375, "mean_absolute_difference_as_percent_of_the_mean_size": 22.4, "mean_absolute_difference_in_changes_between_members_as_percent_of_their_mean_size": null}, "vdW-DF2 against r²SCAN+rVV10": {"on_each_member's_sign": {"agree": 4, "disagree": 0}, "on_each_pair's_order": {"agree": 0, "disagree": 0, "too_close_to_tell": 6}, "mean_difference": 0.0325, "mean_absolute_difference_as_percent_of_the_mean_size": 19.4, "mean_absolute_difference_in_changes_between_members_as_percent_of_their_mean_size": null}}}]}